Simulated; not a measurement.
{"series": "Adsorption of the compounds MF3 on Si(100)-(2×1), with one F on each dimer atom", "what_changes": "the central atom M", "about": "These values are gathered from the members' own records, and the series may have further members that aren't given here. A pair of members is compared in the methods that have both. The methods disagree on it if two put it in opposite orders, each by more than any stated margin, and it's otherwise too close to tell if one is within that margin. Signs are counted likewise. A percentage is null where the mean size is within the margin. Agreement between methods doesn't show that they're right.", "quantities": [{"quantity": "adsorption energy, in eV", "methods_and_checks": ["Plane-wave PAW DFT, with one adsorbate in a periodic slab's cell. A learned potential proposed the poses, r²SCAN+rVV10 relaxed the best, and the other functionals took its lowest structure, which they relaxed again on metals and left as it was elsewhere, so another form may be lower in them. Each value is for the lowest structure found in which the adsorbate stays whole, counted from the clean slab and the free adsorbate, and is negative for binding. A member that reacted in every start, or in effect in its lowest structure, is missing. Reactions weren't searched for and no barrier was calculated, so a member with no remark on a lower product may be only metastable too. Members can also differ in their cell, as each one's coverage shows, and unlike surfaces in their slab's thickness and in how fully they're ended."], "members": [{"member": "BF3", "note": "0.8 per nm²; no bond to the surface; its class is unchecked against measurements", "r²SCAN+rVV10": -0.43, "rev-vdW-DF2": -0.25, "RPBE-D3": -0.04, "HSE06-D3": -0.24, "ωB97M-V": -0.43}, {"member": "NF3", "note": "0.8 per nm²; no bond to the surface; the search also met a lower product of a reaction, at -12.57 eV in r²SCAN+rVV10; its class is unchecked against measurements", "r²SCAN+rVV10": -0.27, "rev-vdW-DF2": -0.16, "RPBE-D3": -0.04, "HSE06-D3": -0.11, "ωB97M-V": -0.23}, {"member": "ClF3", "note": "0.8 per nm²; no bond to the surface; the search also met a lower product of a reaction, at -11.68 eV in r²SCAN+rVV10; its class is unchecked against measurements", "r²SCAN+rVV10": -0.56, "rev-vdW-DF2": -0.46, "RPBE-D3": -0.29, "HSE06-D3": -0.42, "ωB97M-V": -0.56}], "agreement": {"margin": 0.05, "all methods": {"on_each_member's_sign": {"agree": 1, "disagree": 0, "too_close_to_tell": 2}, "on_each_pair's_order": {"agree": 2, "disagree": 0, "too_close_to_tell": 1}}, "rev-vdW-DF2 against r²SCAN+rVV10": {"on_each_member's_sign": {"agree": 3, "disagree": 0}, "on_each_pair's_order": {"agree": 3, "disagree": 0}, "mean_difference": 0.13, "mean_absolute_difference_as_percent_of_the_mean_size": 31.0, "mean_absolute_difference_in_changes_between_members_as_percent_of_their_mean_size": 27.6}, "RPBE-D3 against r²SCAN+rVV10": {"on_each_member's_sign": {"agree": 1, "disagree": 0, "too_close_to_tell": 2}, "on_each_pair's_order": {"agree": 2, "disagree": 0, "too_close_to_tell": 1}, "mean_difference": 0.297, "mean_absolute_difference_as_percent_of_the_mean_size": 70.6, "mean_absolute_difference_in_changes_between_members_as_percent_of_their_mean_size": 55.2}, "HSE06-D3 against r²SCAN+rVV10": {"on_each_member's_sign": {"agree": 3, "disagree": 0}, "on_each_pair's_order": {"agree": 3, "disagree": 0}, "mean_difference": 0.163, "mean_absolute_difference_as_percent_of_the_mean_size": 38.9, "mean_absolute_difference_in_changes_between_members_as_percent_of_their_mean_size": 17.2}, "ωB97M-V against r²SCAN+rVV10": {"on_each_member's_sign": {"agree": 3, "disagree": 0}, "on_each_pair's_order": {"agree": 3, "disagree": 0}, "mean_difference": 0.0133, "mean_absolute_difference_as_percent_of_the_mean_size": 3.2, "mean_absolute_difference_in_changes_between_members_as_percent_of_their_mean_size": 13.8}}}]}